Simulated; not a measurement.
{"series": "Au clusters on TiN(111), with a full layer of O in the places of the next N", "what_changes": "the number of atoms", "about": "These values are gathered from the members' own records, and the series may have further members that aren't given here. A pair of members is compared in the methods that have both. The methods disagree on it if two put it in opposite orders, each by more than any stated margin, and it's otherwise too close to tell if one is within that margin. Signs are counted likewise. A percentage is null where the mean size is within the margin. Agreement between methods doesn't show that they're right.", "quantities": [{"quantity": "binding of the last atom, against a lone adatom, in eV", "methods_and_checks": ["Slab DFT in our DFT code, on the lowest flat and heaped clusters that a search with learned potentials and DFT found. Each semilocal method relaxed those, and any hybrid's or VASP's values are single points. A positive binding is a gain. One that breaks or much stretches a bond of the slab counts as reacted, and is used only where no other was found, or where most clusters react. A cluster is heaped if an atom sits on top of others, or stands over 1.2 Å above one and clearly further from the slab, so an upright one counts. Any other is called flat, and can be tilted, puckered or even three-dimensional. Either may be a saddle. This method missed our own marks against measurements. In r²SCAN+rVV10, dimers' binding on metals had a median error of 47% (0.09 eV; always guessing the measured median gives 34%), too strong in 6 of 14, with the right sign in 10 of 11 changes over 0.1 eV. Lone atoms' binding, nearly all on metals, had a median error of 26% (0.53 eV; always guessing the measured median gives 15%), too strong in 21 of 26, with the right sign in 48 of 62 changes over 0.1 eV. Whether the flat cluster of six is the lower gave the observed wetting in 50 of 59 pairs, and wrongly said 'wets' in 9 and 'does not wet' in 0, while guessing that metals alone are wetted gets 50. No nitride, silica or passivated face was among these. The search can miss a form's lowest cluster, and the slab, its mesh or a sheet's cell can be too small. A search of twice the effort from another seed, on 25 random pairs whose surface mostly stays intact, ended over 0.1 eV lower for 8 of 129 structures and as much higher for 1 (by at most 1.2 eV, or 11% of that one's binding against free atoms). It found 6 forms that the first hadn't, and missed 3. With a denser mesh (and a metal one layer thicker) or a wider sheet, the binding per atom of 12 clusters of four against free atoms moved by at most 0.09 eV (2%). Heaped less flat moved by at most 0.11 eV (10% of its mean size), but for one case whose new search missed the lowest heap, by 2.0 eV."], "members": [{"member": "2 atoms", "note": "Its own record lists doubts.", "r²SCAN+rVV10": 2.28, "RPBE": 2.25, "PBEsol": 2.36}, {"member": "3 atoms", "note": "A reacted structure lies 0.3 eV lower in r²SCAN+rVV10. Its own record lists doubts.", "r²SCAN+rVV10": 2.15, "RPBE": 1.41, "PBEsol": 2.11}, {"member": "4 atoms", "note": "A reacted structure lies 0.5 eV lower in r²SCAN+rVV10. Its own record lists doubts.", "r²SCAN+rVV10": 1.71, "PBEsol": 1.68}, {"member": "5 atoms", "note": "Its own record lists doubts.", "r²SCAN+rVV10": 2.44, "PBEsol": 2.6}, {"member": "6 atoms", "note": "Its own record lists doubts.", "r²SCAN+rVV10": 2.09, "RPBE": 2.06, "PBEsol": 2.15}], "agreement": {"margin": 0.05, "all methods": {"on_each_member's_sign": {"agree": 5, "disagree": 0}, "on_each_pair's_order": {"agree": 9, "disagree": 1}}, "PBEsol against r²SCAN+rVV10": {"on_each_member's_sign": {"agree": 5, "disagree": 0}, "on_each_pair's_order": {"agree": 9, "disagree": 0, "too_close_to_tell": 1}, "mean_difference": 0.046, "mean_absolute_difference_as_percent_of_the_mean_size": 3.5, "mean_absolute_difference_in_changes_between_members_as_percent_of_their_mean_size": 30.9}, "RPBE against r²SCAN+rVV10": {"on_each_member's_sign": {"agree": 3, "disagree": 0}, "on_each_pair's_order": {"agree": 2, "disagree": 1}, "mean_difference": -0.267, "mean_absolute_difference_as_percent_of_the_mean_size": 12.3, "mean_absolute_difference_in_changes_between_members_as_percent_of_their_mean_size": 373.7}}}, {"quantity": "energy per atom over the bulk metal, in eV", "methods_and_checks": ["Slab DFT in our DFT code, on the lowest flat and heaped clusters that a search with learned potentials and DFT found. Each semilocal method relaxed those, and any hybrid's or VASP's values are single points. A positive binding is a gain. One that breaks or much stretches a bond of the slab counts as reacted, and is used only where no other was found, or where most clusters react. A cluster is heaped if an atom sits on top of others, or stands over 1.2 Å above one and clearly further from the slab, so an upright one counts. Any other is called flat, and can be tilted, puckered or even three-dimensional. Either may be a saddle. This method missed our own marks against measurements. In r²SCAN+rVV10, dimers' binding on metals had a median error of 47% (0.09 eV; always guessing the measured median gives 34%), too strong in 6 of 14, with the right sign in 10 of 11 changes over 0.1 eV. Lone atoms' binding, nearly all on metals, had a median error of 26% (0.53 eV; always guessing the measured median gives 15%), too strong in 21 of 26, with the right sign in 48 of 62 changes over 0.1 eV. Whether the flat cluster of six is the lower gave the observed wetting in 50 of 59 pairs, and wrongly said 'wets' in 9 and 'does not wet' in 0, while guessing that metals alone are wetted gets 50. No nitride, silica or passivated face was among these. The search can miss a form's lowest cluster, and the slab, its mesh or a sheet's cell can be too small. A search of twice the effort from another seed, on 25 random pairs whose surface mostly stays intact, ended over 0.1 eV lower for 8 of 129 structures and as much higher for 1 (by at most 1.2 eV, or 11% of that one's binding against free atoms). It found 6 forms that the first hadn't, and missed 3. With a denser mesh (and a metal one layer thicker) or a wider sheet, the binding per atom of 12 clusters of four against free atoms moved by at most 0.09 eV (2%). Heaped less flat moved by at most 0.11 eV (10% of its mean size), but for one case whose new search missed the lowest heap, by 2.0 eV."], "members": [{"member": "2 atoms", "note": "Its own record lists doubts.", "r²SCAN+rVV10": 2.08, "RPBE": 1.29, "PBEsol": 2.02}, {"member": "3 atoms", "note": "A reacted structure lies 0.3 eV lower in r²SCAN+rVV10. Its own record lists doubts.", "r²SCAN+rVV10": 1.74, "RPBE": 1.19, "PBEsol": 1.71}, {"member": "4 atoms", "note": "A reacted structure lies 0.5 eV lower in r²SCAN+rVV10. Its own record lists doubts.", "r²SCAN+rVV10": 1.68, "PBEsol": 1.66}, {"member": "5 atoms", "note": "Its own record lists doubts.", "r²SCAN+rVV10": 1.5, "RPBE": 0.87, "PBEsol": 1.44}, {"member": "6 atoms", "note": "Its own record lists doubts.", "r²SCAN+rVV10": 1.44, "RPBE": 0.78, "PBEsol": 1.38}], "agreement": {"margin": 0.04, "all methods": {"on_each_member's_sign": {"agree": 5, "disagree": 0}, "on_each_pair's_order": {"agree": 10, "disagree": 0}}, "PBEsol against r²SCAN+rVV10": {"on_each_member's_sign": {"agree": 5, "disagree": 0}, "on_each_pair's_order": {"agree": 10, "disagree": 0}, "mean_difference": -0.046, "mean_absolute_difference_as_percent_of_the_mean_size": 2.7, "mean_absolute_difference_in_changes_between_members_as_percent_of_their_mean_size": 7.2}, "RPBE against r²SCAN+rVV10": {"on_each_member's_sign": {"agree": 4, "disagree": 0}, "on_each_pair's_order": {"agree": 6, "disagree": 0}, "mean_difference": -0.657, "mean_absolute_difference_as_percent_of_the_mean_size": 38.9, "mean_absolute_difference_in_changes_between_members_as_percent_of_their_mean_size": 34.7}}}]}